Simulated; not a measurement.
{"series": "Adsorption of the compounds MH4 on bare bixbyite Y₂O₃(111)", "what_changes": "the central atom M", "about": "These values are gathered from the members' own records, and the series may have further members that aren't given here. A pair of members is compared in the methods that have both. The methods disagree on it if two put it in opposite orders, each by more than any stated margin, and it's otherwise too close to tell if one is within that margin. Signs are counted likewise. A percentage is null where the mean size is within the margin. Agreement between methods doesn't show that they're right.", "quantities": [{"quantity": "adsorption energy, in eV", "methods_and_checks": ["Plane-wave PAW DFT, with one adsorbate in a periodic slab's cell. A learned potential proposed the poses, r²SCAN+rVV10 relaxed the best, and the other functionals took its lowest structure, which they relaxed again on metals and left as it was elsewhere, so another form may be lower in them. Each value is for the lowest structure found in which the adsorbate stays whole, counted from the clean slab and the free adsorbate, and is negative for binding. A member that reacted in every start, or in effect in its lowest structure, is missing. Reactions weren't searched for and no barrier was calculated, so a member with no remark on a lower product may be only metastable too. Members can also differ in their cell, as each one's coverage shows, and unlike surfaces in their slab's thickness and in how fully they're ended."], "members": [{"member": "CH4", "note": "0.5 per nm²; C partly bonded to the surface's Y at 3.21 Å", "r²SCAN+rVV10": -0.34, "rev-vdW-DF2": -0.27, "RPBE-D3": -0.34, "HSE06-D3": -0.37, "ωB97M-V": -0.35}, {"member": "SiH4", "note": "0.5 per nm²; Si bonded to the surface's O at 1.80 Å; its class is unchecked against measurements", "r²SCAN+rVV10": -0.82, "rev-vdW-DF2": -0.61, "RPBE-D3": -0.49, "HSE06-D3": -0.98, "ωB97M-V": -0.81}, {"member": "GeH4", "note": "0.5 per nm²; H partly bonded to the surface's Y at 2.66 Å; its class is unchecked against measurements", "r²SCAN+rVV10": -0.46, "rev-vdW-DF2": -0.38, "RPBE-D3": -0.42, "HSE06-D3": -0.54, "ωB97M-V": -0.47}], "agreement": {"margin": 0.05, "all methods": {"on_each_member's_sign": {"agree": 3, "disagree": 0}, "on_each_pair's_order": {"agree": 3, "disagree": 0}}, "rev-vdW-DF2 against r²SCAN+rVV10": {"on_each_member's_sign": {"agree": 3, "disagree": 0}, "on_each_pair's_order": {"agree": 3, "disagree": 0}, "mean_difference": 0.12, "mean_absolute_difference_as_percent_of_the_mean_size": 22.2, "mean_absolute_difference_in_changes_between_members_as_percent_of_their_mean_size": 29.2}, "RPBE-D3 against r²SCAN+rVV10": {"on_each_member's_sign": {"agree": 3, "disagree": 0}, "on_each_pair's_order": {"agree": 3, "disagree": 0}, "mean_difference": 0.123, "mean_absolute_difference_as_percent_of_the_mean_size": 22.8, "mean_absolute_difference_in_changes_between_members_as_percent_of_their_mean_size": 68.8}, "HSE06-D3 against r²SCAN+rVV10": {"on_each_member's_sign": {"agree": 3, "disagree": 0}, "on_each_pair's_order": {"agree": 3, "disagree": 0}, "mean_difference": -0.09, "mean_absolute_difference_as_percent_of_the_mean_size": 16.7, "mean_absolute_difference_in_changes_between_members_as_percent_of_their_mean_size": 27.1}, "ωB97M-V against r²SCAN+rVV10": {"on_each_member's_sign": {"agree": 3, "disagree": 0}, "on_each_pair's_order": {"agree": 3, "disagree": 0}, "mean_difference": -0.00333, "mean_absolute_difference_as_percent_of_the_mean_size": 1.9, "mean_absolute_difference_in_changes_between_members_as_percent_of_their_mean_size": 4.2}}}]}